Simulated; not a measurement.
{"property": "wetting of a surface by a metal: the energies of its first pseudomorphic layers", "metal": "V", "substrate": "Hf(0001)", "series": ["Whole layers on Hf(0001), by the metal", "Whole layers of V, by the substrate"], "slab": "The slab was cut from the bulk crystal, and its lowest 2 atoms are held. Its cell has 8 atoms.", "method": "Plane-wave PAW DFT, with a dipole correction, a 15×15 k-mesh and 0.15 eV of Gaussian smearing, from which the energies are extrapolated to none. r²SCAN+rVV10 (cutoff 450 eV) chose the structures. PBEsol (420 eV), rev-vdW-DF2 (420 eV) and RPBE (420 eV) relaxed those again wherever they give a value, with no wider search. Each of these has its own lattice constant, with r²SCAN+rVV10's c/a. In the DFT code each final energy had a search for lower electronic states with collinear spins, which doesn't try every magnetic order. There is no spin–orbit, zero-point or thermal term, and no vibrations were calculated. The free atom is in each method's lowest state, which needn't be the real atom's.", "search": "Each layer has one atom in the face's smallest cell. It was relaxed from each deep hollow of the best stack so far. Each method then relaxed the best again from a shifted start with no symmetry, while the other places may be saddles. The buried layer began as the first, with its atom and the substrate's top one swapped. The face's smallest cell allows nothing with a longer period, such as a slightly denser or looser layer, a dislocation, a ripple, or an alloy or antiferromagnetic order within a layer, any of which could lie lower. The clean face is unreconstructed too, which favours wetting where the real one reconstructs.", "definitions": "A layer's energy is the best stack's with it less the best without it, for each atom, over the unstrained bulk metal. If the first is negative, a whole layer is lower than large islands on this bare surface, so the metal wets it in equilibrium. If it's positive, this pseudomorphic layer alone doesn't wet.", "known_errors": "This method missed our own mark against measurements. In r²SCAN+rVV10 the first layer's sign gave the observed growth in 29 of 35 pairs, and wrongly said 'wets' in 1 and 'does not wet' in 5, while guessing that metals alone are wetted gets 29. Most of the latter misses are cobalt's. Real growth needn't be in equilibrium, and no nitride or carbide was among those pairs. On twelve of their own faces, metals' layers, which should be zero, were within 0.04 eV of it (about 1% of their cohesive energies). The smallest cell can hold a layer that isn't stable. Growing a stack layer by layer can miss a lower one. ", "doubts": ["Some of these results are doubtful; see the notes after them."], "layers'_energies_over_the_bulk_metal_eV": {"layer 1": {"r²SCAN+rVV10": 0.44, "PBEsol": 0.95, "rev-vdW-DF2": 0.88, "RPBE": 0.65}, "layer 2": {"r²SCAN+rVV10": 0.35, "PBEsol": 0.3, "rev-vdW-DF2": 0.29, "RPBE": 0.35}, "layer 3": {"r²SCAN+rVV10": 0.42, "PBEsol": 0.55, "rev-vdW-DF2": 0.52, "RPBE": 0.48}}, "agreement_on_the_sign": {"layer 1": "all 4 methods agree", "layer 2": "all 4 methods agree", "layer 3": "all 4 methods agree"}, "first_layer's_change_of_the_surface_energy_J_per_m2": {"r²SCAN+rVV10": 0.8, "PBEsol": 1.76, "rev-vdW-DF2": 1.61, "RPBE": 1.15}, "first_layer's_binding_against_free_atoms_eV": {"r²SCAN+rVV10": 4.47, "PBEsol": 5.03, "rev-vdW-DF2": 4.69, "RPBE": 4.18}, "first_layer_buried_under_the_substrate's_top_layer_over_lying_on_it_eV": {"r²SCAN+rVV10": 0.06, "PBEsol": -0.22, "rev-vdW-DF2": -0.19, "RPBE": -0.05}, "free_atom's_unpaired_electrons": {"r²SCAN+rVV10": 5.0, "PBEsol": 5.0, "rev-vdW-DF2": 5.0, "RPBE": 5.0}, "bulk_metal_cohesive_energy_eV": {"r²SCAN+rVV10": 4.91, "PBEsol": 5.97, "rev-vdW-DF2": 5.56, "RPBE": 4.83}, "in_r²SCAN+rVV10": {"surface_cell_ang": [[3.186, 0.0], [1.593, 2.759]], "bulk_metal": "bcc, with a = 2.975 Å", "principal_strains_of_the_layers_percent": {"against its own bcc (110)": [31.2, 7.1], "against fcc (111) at the same volume per atom": [20.2, 20.2]}, "clean_slab": {"work_function_eV": 4.35}, "with 1 layer": {"neighbours_beneath_from_the_first_layer_up": ["3 Hf at 2.76 Å, and straight above Hf at a depth of 4.68 Å"], "top_layer's_other_places_over_this_one_eV": {"3 Hf at 2.78 Å": 0.06}, "Hirshfeld_moments_from_the_first_layer_up_muB": [2.55], "top_layer's_d_band_centre_within_-10_to_8_eV_of_the_Fermi_level_eV": 0.96, "work_function_eV": 3.38, "atoms_ang": ["Hf 0.000 0.000 2.000", "Hf 3.186 1.840 4.513", "Hf 0.000 0.000 7.074", "Hf 3.186 1.839 9.574", "Hf 0.000 0.000 12.085", "Hf 3.186 1.839 14.621", "Hf -0.001 0.000 17.086", "Hf 3.185 1.839 19.711", "V 4.778 2.759 21.766"]}, "with 2 layers": {"neighbours_beneath_from_the_first_layer_up": ["3 Hf at 2.86 Å, and straight above Hf at a depth of 4.70 Å", "3 V at 2.52 Å, and straight above Hf at a depth of 3.90 Å"], "top_layer's_other_places_over_this_one_eV": {"3 V at 2.53 Å": 0.08}, "Hirshfeld_moments_from_the_first_layer_up_muB": [1.4, -2.34], "top_layer's_d_band_centre_within_-10_to_8_eV_of_the_Fermi_level_eV": 1.02, "work_function_eV": 3.5, "atoms_ang": ["Hf 0.000 0.000 2.000", "Hf 3.186 1.840 4.513", "Hf 0.000 0.000 7.075", "Hf 3.186 1.839 9.573", "Hf -0.001 -0.001 12.092", "Hf 3.184 1.838 14.602", "Hf -0.002 -0.002 17.116", "Hf 3.183 1.838 19.627", "V 4.776 2.757 21.813", "V 7.962 4.597 23.530"]}, "with 3 layers": {"neighbours_beneath_from_the_first_layer_up": ["3 Hf at 2.80 Å, and straight above Hf at a depth of 4.68 Å", "3 V at 2.58 Å, and straight above Hf at a depth of 3.92 Å", "3 V at 2.52 Å, and straight above V at a depth of 3.53 Å"], "top_layer's_other_places_over_this_one_eV": {"3 V at 2.54 Å": 0.15}, "Hirshfeld_moments_from_the_first_layer_up_muB": [1.4, -1.29, 2.24], "top_layer's_d_band_centre_within_-10_to_8_eV_of_the_Fermi_level_eV": 0.98, "work_function_eV": 3.54, "atoms_ang": ["Hf 0.000 0.000 2.000", "Hf 3.186 1.840 4.513", "Hf 0.000 0.000 7.074", "Hf 3.186 1.840 9.573", "Hf 0.000 0.000 12.087", "Hf 3.186 1.839 14.611", "Hf -0.001 0.000 17.097", "Hf 3.185 1.839 19.663", "V 4.778 2.759 21.776", "V 7.964 4.598 23.582", "V 9.557 5.518 25.305"]}, "with the buried layer": {"top_atoms_ang": ["Hf 3.186 1.839 14.592", "Hf -0.001 -0.001 17.137", "V 3.185 1.839 19.306", "Hf 4.778 2.759 21.357"]}}, "notes_on_the_results": {"doubts": ["The program questioned the state or energy of the free atom in PBEsol (fractionally_occupied_shell) and the free atom in rev-vdW-DF2 (fractionally_occupied_shell).", "The clean slab is magnetic in r²SCAN+rVV10 and RPBE, which may be an artefact, and the energies there include whatever of that magnetism the metal quenches."]}, "run_times": ["r²SCAN+rVV10 relaxation of a bulk metal in the DFT code, 2 runs (1 to 2 atoms): 10 to 16 s each on 8 vCPUs (AMD EPYC).", "r²SCAN+rVV10 relaxation of a clean slab (8 atoms): 300 s on 16 vCPUs (AMD EPYC).", "r²SCAN+rVV10 relaxation of whole layers, with the search for lower states, in the DFT code, 8 runs (9 to 11 atoms): 391 to 1,992 s each on 8 vCPUs (AMD EPYC).", "r²SCAN+rVV10 relaxation of whole layers from a shifted start, with no symmetry, in the DFT code, 4 runs (9 to 11 atoms): 209 to 272 s each on 8 vCPUs (AMD EPYC).", "PBEsol relaxation of a bulk metal in the DFT code, 2 runs (1 to 2 atoms): 10 to 11 s each on 8 vCPUs (AMD EPYC).", "PBEsol relaxation of a clean slab (8 atoms): 28 s on 16 vCPUs (AMD EPYC).", "PBEsol relaxation of whole layers, with the search for lower states, in the DFT code, 4 runs (9 to 11 atoms): 221 to 325 s each on 8 vCPUs (AMD EPYC).", "PBEsol relaxation of whole layers from a shifted start, with no symmetry, in the DFT code, 4 runs (9 to 11 atoms): 117 to 181 s each on 8 vCPUs (AMD EPYC).", "rev-vdW-DF2 relaxation of a bulk metal in the DFT code, 2 runs (1 to 2 atoms): 11 to 12 s each on 8 vCPUs (AMD EPYC).", "rev-vdW-DF2 relaxation of a clean slab (8 atoms): 25 s on 16 vCPUs (AMD EPYC).", "rev-vdW-DF2 relaxation of whole layers, with the search for lower states, in the DFT code, 4 runs (9 to 11 atoms): 291 to 402 s each on 8 vCPUs (AMD EPYC).", "rev-vdW-DF2 relaxation of whole layers from a shifted start, with no symmetry, in the DFT code, 4 runs (9 to 11 atoms): 131 to 210 s each on 8 vCPUs (AMD EPYC).", "RPBE relaxation of a bulk metal in the DFT code, 2 runs (1 to 2 atoms): 10 to 22 s each on 8 vCPUs (AMD EPYC).", "RPBE relaxation of a clean slab (8 atoms): 32 s on 16 vCPUs (AMD EPYC).", "RPBE relaxation of whole layers, with the search for lower states, in the DFT code, 4 runs (9 to 11 atoms): 468 to 561 s each on 8 vCPUs (AMD EPYC, Intel Xeon).", "RPBE relaxation of whole layers from a shifted start, with no symmetry, in the DFT code, 4 runs (9 to 11 atoms): 164 to 178 s each on 8 vCPUs (AMD EPYC).", "r²SCAN+rVV10 single point of a clean slab, with the search for lower states, in the DFT code (8 atoms): 186 s on 16 vCPUs (AMD EPYC).", "r²SCAN+rVV10 states of a free atom in the DFT code (1 atoms): 68 s on 8 vCPUs (AMD EPYC).", "PBEsol single point of a clean slab, with the search for lower states, in the DFT code (8 atoms): 90 s on 16 vCPUs (AMD EPYC).", "PBEsol states of a free atom in the DFT code (1 atoms): 22 s on 8 vCPUs (AMD EPYC).", "rev-vdW-DF2 single point of a clean slab, with the search for lower states, in the DFT code (8 atoms): 69 s on 16 vCPUs (AMD EPYC).", "rev-vdW-DF2 states of a free atom in the DFT code (1 atoms): 48 s on 8 vCPUs (AMD EPYC).", "RPBE single point of a clean slab, with the search for lower states, in the DFT code (8 atoms): 120 s on 16 vCPUs (AMD EPYC).", "RPBE states of a free atom in the DFT code (1 atoms): 31 s on 8 vCPUs (AMD EPYC)."]}